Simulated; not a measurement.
{"reaction": "Cu(dmap)2 + SiH3N(CH3)2 → Cu(N(CH3)2)(dmap) + SiH3OCH(CH2N(CH3)2)(CH3)", "what": "Exchange of ligands in the gas: dmap on Cu changes places with N(CH3)2 on the Si of SiH3N(CH3)2.", "abbreviations": {"dmap": "1-dimethylamino-2-propoxide, C5H12NO"}, "about": "One reaction of two uncharged molecules in the gas. The first is a precursor for atomic layer or chemical vapour deposition, a fragment of one or the product of its earlier exchanges, and the other a co-reactant, etchant, by-product or radical that it may meet. Such reactions run where doses overlap, and are only analogues of those on a surface. The reaction was listed by rule, so the same pair may react faster in another way, and its molecules may never have been made. Each is taken as a monomer, though some, such as BH3 and many of Al's, dimerise. Formulas show which atoms are joined, and no multiple bonds.", "method": {"program": "PySCF 2.15.1, in Gaussian basis sets with density fitting. Elements beyond Kr have scalar-relativistic core potentials, and lighter ones no relativity.", "search": "The learned potential OrbMol-v2 searched each molecule's shapes, conformers and spins. It sought the path from random guesses with the bonds half made, and by drawing the free molecules together, and followed each saddle down on both sides. Isomers of one complex are taken to interconvert freely.", "structures": "The lowest few forms of each molecule and the lowest path's saddles were relaxed in ωB97X-D3(BJ), in def2-TZVP with def2-SVP on C and H. So were that path's intermediates, and the reactants' complex and the deepest one where the potential binds them by over 34 kJ/mol, in one whole spin. That functional also gave the harmonic vibrations (by finite differences), the dipoles, the Mayer bond orders and the Hirshfeld charges, whose free atoms are spherical, spin-restricted Hartree–Fock ones.", "energies": "Single points on those structures in def2-TZVPD, with no counterpoise correction. ωB97M-V is the main method, and each molecule has the spin that is lowest in it. Open shells are unrestricted, and so is a singlet saddle, pair's complex or molecule with a partly filled d shell, where ωB97X-D3(BJ) finds that lower. Those states were tested for stability only in that functional, from which the others start. The d⁰ molecules of Cr, Ru and Os were tested too, unless a doubt says otherwise, but are taken as open shells only where all four functionals prefer that by 8 kJ/mol or more, since exact exchange favours it. Other singlet molecules are restricted and untested. r²SCAN has no exact exchange, and usually puts barriers too low. Spin–orbit coupling is left out, but for the levels of free O, OH and halogen atoms, which are from separate first-order PBE0 runs in our DFT code.", "thermal_terms": "Ideal gases at 1 bar, of rigid rotors with unscaled harmonic vibrations, each in one conformer. The entropy of modes under about 100 cm⁻¹ is damped by Grimme's formula. All the methods share these terms.", "rates": "Transition-state theory from the free reactants over each saddle, with Eckart's tunnelling. That is in series with their meeting, as hard spheres 5 Å across, and with the products' parting, by detailed balance with such a meeting (or for a single product, with its falling apart at kT/h). They're forward rates, in the limit of high pressure, with any complex in a steady state. An error of 10 kJ/mol changes one eightfold at 300 °C. The shared entropies' error can be tenfold too, and isn't in the spread."}, "known_errors": ["Against measurements on small molecules, ωB97M-V missed three of our five marks. Its reaction enthalpies are off by 7 kJ/mol on average (8%) in 27 cases with no transition metal, which passed, and by 20 (24%) in 14 with one, which missed. Its 16 rates of abstraction are off threefold on average, which passed. Its 12 other rates are off twentyfold, and their changes between like cases by 106%, which missed. The worst are its only two of transition metals: Ti(NMe2)4 with NH3 is ten million times too slow, for no known reason, and Fe(CO)4 with H2, which changes spin, 20,000 times too fast. Its 20 activation energies are off by 7 kJ/mol (42%), which missed. In that order CCSD(T), which lacks that Ti case, is off by 6%, 16%, elevenfold, eightfold and 21%. Four more cases have no calculated rate. Nearly all the rates are of silanes and germanes, and none is of Mo, W, Ru, Rh or Ir, nor of an exchange between centres, a silylation, an addition to an oxo or a transfer of O.", "In 47 random cases with a rate, most of them small, a separate search from other random starts gave one over ten times higher in 1 (2%), by 300,000 times, and over ten times lower in 2.", "DFT refines only the potential's lowest saddle for a stage, unless that fails. "], "molecules": {"Cu(dmap)2": {"spin": "doublet", "reacting_bonds": ["Cu–O 1.88 Å, order 0.75; summed over that group's 2 donor atoms, 1.17"], "charges_e": ["Cu +0.57"], "dipole_D": 0.18, "symmetry_number": 2}, "SiH3N(CH3)2": {"spin": "singlet", "reacting_bonds": ["Si–N 1.72 Å, order 1.11"], "charges_e": ["Si +0.34"], "dipole_D": 1.06, "symmetry_number": 1}, "Cu(N(CH3)2)(dmap)": {"spin": "doublet", "reacting_bonds": ["Cu–N 1.81 Å, order 1.04"], "charges_e": ["Cu +0.49"], "dipole_D": 5.22, "symmetry_number": 1}, "SiH3OCH(CH2N(CH3)2)(CH3)": {"spin": "singlet", "reacting_bonds": ["Si–O 1.66 Å, order 1.09; summed over that group's 2 donor atoms, 1.21"], "charges_e": ["Si +0.32"], "dipole_D": 3.66, "symmetry_number": 1}}, "reaction_enthalpy_at_298_K_kJ_mol": {"ωB97M-V": 57.4, "PW6B95-D3(BJ)": 49.8, "PBE0-D3(BJ)": 48.4, "r²SCAN-D4": 42.2, "range": "15.2 kJ/mol, 31% of their mean size", "signs": "agree"}, "of_which_zero_point_kJ_mol": -2.3, "reaction_entropy_at_298_K_J_mol_K": 36.3, "ωB97M-V_reaction_free_energy_at_1_bar_kJ_mol": {"100 °C": 44.3, "200 °C": 41.4, "300 °C": 38.5, "400 °C": 35.8}, "paths": [{"whole_spin": "doublet", "tries": 248, "path": "The lowest that one search found. A lower one may exist.", "another_search": "Those tries were in two searches, and the other's path is 8.3 powers of ten slower at 300 °C in ωB97M-V.", "stages": [{"no_barrier": "On the potential the free reactants can fall together into an intermediate with both the old and the new bonds with no barrier. ωB97X-D3(BJ) single points at 17 places on that approach, from +6 to -61 kJ/mol over those molecules in their lowest spins, show none over 4 kJ/mol, though one between two of them wouldn't show, and that functional and basis tend to bind more than ωB97M-V does."}, {"no_barrier": "On the potential the free products can fall together into an intermediate with both the old and the new bonds with no barrier. ωB97X-D3(BJ) single points at 21 places on that approach, from +9 to -86 kJ/mol over those molecules in their lowest spins, show none over 4 kJ/mol, though one between two of them wouldn't show, and that functional and basis tend to bind more than ωB97M-V does."}], "lowest_complexes_found": [{"what": "an intermediate with both the old and the new bonds", "enthalpy_over_the_free_reactants_at_298_K_kJ_mol": {"ωB97M-V": -42.3, "PW6B95-D3(BJ)": -36.9, "PBE0-D3(BJ)": -37.8, "r²SCAN-D4": -33.5, "range": "8.8 kJ/mol, 23% of their mean size", "signs": "agree"}, "entropy_at_298_K_J_mol_K": -208.0, "parting": ["Cu–O 1.96 Å, order 0.48; summed over that group's 2 donor atoms, 0.74", "Si–N 1.82 Å, order 0.81"], "forming": ["Cu–N 2.06 Å, order 0.43", "Si–O 2.00 Å, order 0.48"], "charge_on_the_first_reactants_atoms_e": 0.15, "spin_on_them": 0.92}, {"what": "the reactants' complex", "enthalpy_over_the_free_reactants_at_298_K_kJ_mol": {"ωB97M-V": -32.4, "PW6B95-D3(BJ)": -27.7, "PBE0-D3(BJ)": -24.1, "r²SCAN-D4": -21.2, "range": "11.2 kJ/mol, 43% of their mean size", "signs": "agree"}, "entropy_at_298_K_J_mol_K": -200.6, "parting": ["Cu–O 1.91 Å, order 0.65; summed over that group's 2 donor atoms, 0.95", "Si–N 1.77 Å, order 0.91"], "forming": ["Cu–N 2.25 Å, order 0.23", "Si–O 2.64 Å, order 0.12"], "charge_on_the_first_reactants_atoms_e": 0.02, "spin_on_them": 0.97}]}], "rates": {"caution": "Some of these results are doubtful; see the notes after them.", "no_saddle": "The methods enter only by the reaction's free energy, so their agreement says nothing of the rate's error.", "°C": [100, 200, 300, 400], "log10_rate_constant_cm3_per_molecule_and_s": {"ωB97M-V": [-15.8, -14.1, -13.0, -12.3], "PW6B95-D3(BJ)": [-14.7, -13.3, -12.3, -11.7], "PBE0-D3(BJ)": [-14.6, -13.1, -12.2, -11.6], "r²SCAN-D4": [-13.7, -12.4, -11.6, -11.1], "range": [2.1, 1.7, 1.4, 1.2]}, "ωB97M-V_log10_chance_per_collision": [-6.3, -4.6, -3.6, -2.9], "ωB97M-V_limited_at_300_°C_by": "the products' parting, so this is only a ceiling, and the need to line up can make the real rate far lower", "notes_on_the_results": {"caution": ["The other search's path has a saddle, whose enthalpy in ωB97M-V is +44 kJ/mol over the free reactants, and gives a log10 rate constant of -21.3 at 300 °C. The path here may go through as narrow a pass, whose entropy its ceiling leaves out, so the real rate may be as low as that."]}}, "doubts": ["Some of these results are doubtful; see the notes after them."], "notes_on_the_results": {"doubts": ["The other search's path has a saddle, whose enthalpy in ωB97M-V is +44 kJ/mol over the free reactants, and gives a log10 rate constant of -21.3 at 300 °C. The path here may go through as narrow a pass, whose entropy its ceiling leaves out, so the real rate may be as low as that."]}, "run_times": ["search over shapes, conformers and spins, with the learned potential OrbMol-v2, 2 runs (29 to 39 atoms): 89 to 197 s each on 16 vCPUs (AMD EPYC).", "ωB97X-D3(BJ) relaxations and vibrations, and single points in four functionals, in PySCF (39 atoms): 6,426 s on 32 vCPUs (AMD EPYC).", "search over shapes, conformers and spins, with the learned potential OrbMol-v2, 2 runs (13 to 23 atoms): 20 to 151 s each on 4 vCPUs (AMD EPYC).", "ωB97X-D3(BJ) relaxations and vibrations, and single points in four functionals, in PySCF (13 atoms): 245 s on 4 vCPUs (AMD EPYC).", "ωB97X-D3(BJ) relaxations and vibrations, and single points in four functionals, in PySCF (29 atoms): 3,499 s on 16 vCPUs (AMD EPYC).", "ωB97X-D3(BJ) relaxations and vibrations, and single points in four functionals, in PySCF (23 atoms): 1,420 s on 8 vCPUs (Intel Xeon).", "search for a reaction's path, with the learned potential OrbMol-v2 (52 atoms): 5,694 s on 16 vCPUs (AMD EPYC).", "ωB97X-D3(BJ) saddle search and vibrations, and single points in four functionals, in PySCF (52 atoms): 50,392 s on 32 vCPUs (AMD EPYC).", "ωB97X-D3(BJ) single points along a path, in PySCF, 3 runs (52 atoms): 5,690 to 9,518 s each on 32 vCPUs (AMD EPYC, Intel Xeon).", "ωB97X-D3(BJ) relaxation of a complex, its vibrations, and single points in four functionals, in PySCF, 4 runs (52 atoms): 21,155 to 37,249 s each on 32 vCPUs (AMD EPYC, Intel Xeon).", "search for a reaction's path, with the learned potential OrbMol-v2 (52 atoms): 5,446 s on 32 vCPUs (Intel Xeon)."]}